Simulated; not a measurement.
{"formula": "MnS2", "space_group": "C2/m", "property": "magnetic ground state among collinear orders", "method": {"name": "r²SCAN+rVV10", "program": "dft", "known_error": "On insulators without a U in our tests, it told rightly whether a magnet has a net moment or is an antiferromagnet in 124 of 135, missed measured ordered moments by 0.4 μB on average, and gave an order to 9 of 22 that really have none. Its competing phases and elements may have used any of our builds. Put on one zero, their energies agreed within 0.13 meV per atom in nine of ten, but about one magnetic run in fifty ended in another state."}, "notes": ["The moments are spins alone, and a site's is that within a sphere whose radius is about 0.4 of its atom's shortest bond.", "Without a U, the gap in r²SCAN+rVV10 of a compound with moments on an open d shell can be several times too narrow."], "caution": "Some of these results are doubtful; see the notes after them.", "values": {"magnetic_order": "antiferromagnetic", "kind_of_order_is_decided_in_this_method": true, "net_moment_μB_per_formula_unit": 0.0, "site_moments_μB": {"Mn": [2.92, -2.92], "S": [0.12, -0.12, 0.02, -0.02]}, "list_of_orders": [{"order": "spins opposed in none of the Mn–Mn pairs at 3.35 Å and all at 6.07 Å", "energy_meV_per_magnetic_atom": -2.2}, {"order": "spins opposed in none of the Mn–Mn pairs at 3.35 Å and half at 6.07 Å", "energy_meV_per_magnetic_atom": -0.8}, {"order": "parallel spins", "energy_meV_per_magnetic_atom": 0}, {"order": "the ground state's order (spins opposed in 1/3 of the Mn–Mn pairs at 3.35 Å and 2/3 at 6.07 Å)", "energy_meV_per_magnetic_atom": 1.3}]}, "structure": {"cell": {"a": 5.745, "b": 3.342, "c": 6.083, "beta": 108.34}, "sites": [["Mn", "2a", 0, 0, 0], ["S", "4i", 0.2581, 0, 0.7709]], "relaxed_in": "r²SCAN+rVV10", "starting_structure": "a guess, made by putting other elements into another crystal's structure, and relaxing or resizing it with learned potentials"}, "ground_state": {"method": "r²SCAN+rVV10", "program": "dft", "energy_above_hull_meV_per_atom": 0}, "notes_on_the_results": {"notes": ["By their coarse meshes of k-points, the list's energies can be several meV off.", "The crystal's structure is within 0.1 Å of space group R-3m.", "Spins are opposed in half of the Mn–Mn pairs at 3.32 Å and in none at 3.34 Å. The spins form (1 0 −1) layers 2.4 Å apart, two up and two down.", "This is the lowest state found from 13 collinear starts. The list's distances and energies, per Mn, are from rougher runs with fewer k-points, on the structure relaxed from parallel spins. With the two compared states relaxed and with the full k-points, this state lies 5.0 meV per Mn below parallel spins. The order that is lowest in the list ends 3.2 meV per Mn above this one. The list leaves out further states, from +1.6 up.", "By our own fit to the orders' energies, the couplings compete. So a non-collinear order, which this search leaves out, may be lower on the undistorted crystal, although this order's distortion can make up for that.", "In its magnetic order, a distortion shifts atoms by up to 0.02 Å, which is averaged out in the structure that is given."]}}